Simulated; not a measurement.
{"series": "Wet etching by OH⁻, with no further water molecules: Si–NHSiH₃, with OH or F on the centre", "what_changes": "the number of F groups on the centre", "about": "These values are gathered from the members' own records, and the series may have further members that aren't given here. A pair of members is compared in the methods that have both. The methods disagree on it if two put it in opposite orders, each by more than any stated margin, and it's otherwise too close to tell if one is within that margin. Signs are counted likewise. A percentage is null where the mean size is within the margin. Agreement between methods doesn't show that they're right.", "quantities": [{"quantity": "the free-energy barrier at 25 °C, in kJ/mol, as the largest rise from the separate reactants, their complex or an intermediate", "methods_and_checks": ["Each cluster is a free molecule, whose name gives the bond that breaks after a dash, or as atoms 1 and 2 of its SMILES, and one step's rate isn't a film's etch rate. The functionals' values are def2-TZVPD single points by PySCF 2.15.1, in SMD water unless another continuum is named, on B3LYP-D4's structures, which a learned potential proposed, and with B3LYP-D4's vibrations. Any CCSD(T) is Psi4 1.11's DLPNO, with MP2's correction to the basis limit and ωB97M-V's solvation. The separate reactants are the cluster alone, and the etchant with its waters, each at 1 mol/L but for water, which is pure. Every method's barrier is along the path whose top is the lowest found by ωB97M-V, though it may start from a minimum beside that path, and every method's highest free energy is on that same path, which needn't be the lowest by the other methods. These calculations missed their check against measurements. ωB97M-V's barriers are 13 kJ/mol (17%) off on average for molecules in water, and order 49 of 53 clearly different pairs rightly, but its differences are about as far off as the measured ones are large. Against films' etch rates it's 27 kJ/mol (30%) off for Si, Ge and their compounds, and 44 (54%) too low for metals' oxides. It orders only 24 of 35 clear pairs of films rightly, and wrongly makes nitride faster than silica in dilute HF, and Ge slower than Si in H₂O₂.", "The continuum alone hydrates a small ion too weakly, so with few waters the separate reactants lie too high, by tens of kJ/mol where there are none, and the levels above them are too low. The barrier can still be much higher, with so little water to carry a proton or hydrate the group that leaves.", "Water's own path also runs in such a bath, so a barrier above water's doesn't mean that this etchant slows the step."], "members": [{"member": "Si(OH)₃–NHSiH₃", "note": "Associative.", "ωB97M-V": 70.1, "PBE0-D3(BJ)": 71.5, "r²SCAN-D4": 69.0, "LC-ωPBE-D3(BJ)": 78.4, "CCSD(T)": 71.1, "ωB97M-V in C-PCM": 59.2}, {"member": "SiF₃–NHSiH₃", "note": "Associative.", "ωB97M-V": 117.7, "PBE0-D3(BJ)": 107.0, "r²SCAN-D4": 104.5, "LC-ωPBE-D3(BJ)": 115.8, "CCSD(T)": 119.2, "ωB97M-V in C-PCM": 121.8}], "agreement": {"margin": 4.0, "all methods": {"on_each_member's_sign": {"agree": 2, "disagree": 0}, "on_each_pair's_order": {"agree": 1, "disagree": 0}}, "PBE0-D3(BJ) against ωB97M-V": {"on_each_member's_sign": {"agree": 2, "disagree": 0}, "on_each_pair's_order": {"agree": 1, "disagree": 0}, "mean_difference": -4.65, "mean_absolute_difference_as_percent_of_the_mean_size": 6.4, "mean_absolute_difference_in_changes_between_members_as_percent_of_their_mean_size": 25.4}, "r²SCAN-D4 against ωB97M-V": {"on_each_member's_sign": {"agree": 2, "disagree": 0}, "on_each_pair's_order": {"agree": 1, "disagree": 0}, "mean_difference": -7.15, "mean_absolute_difference_as_percent_of_the_mean_size": 7.6, "mean_absolute_difference_in_changes_between_members_as_percent_of_their_mean_size": 25.4}, "LC-ωPBE-D3(BJ) against ωB97M-V": {"on_each_member's_sign": {"agree": 2, "disagree": 0}, "on_each_pair's_order": {"agree": 1, "disagree": 0}, "mean_difference": 3.2, "mean_absolute_difference_as_percent_of_the_mean_size": 5.4, "mean_absolute_difference_in_changes_between_members_as_percent_of_their_mean_size": 21.4}, "CCSD(T) against ωB97M-V": {"on_each_member's_sign": {"agree": 2, "disagree": 0}, "on_each_pair's_order": {"agree": 1, "disagree": 0}, "mean_difference": 1.25, "mean_absolute_difference_as_percent_of_the_mean_size": 1.3, "mean_absolute_difference_in_changes_between_members_as_percent_of_their_mean_size": 1.1}, "ωB97M-V in C-PCM against ωB97M-V": {"on_each_member's_sign": {"agree": 2, "disagree": 0}, "on_each_pair's_order": {"agree": 1, "disagree": 0}, "mean_difference": -3.4, "mean_absolute_difference_as_percent_of_the_mean_size": 8.0, "mean_absolute_difference_in_changes_between_members_as_percent_of_their_mean_size": 31.5}}}, {"quantity": "the path's highest free energy above the separate reactants at 25 °C, in kJ/mol", "methods_and_checks": ["Each cluster is a free molecule, whose name gives the bond that breaks after a dash, or as atoms 1 and 2 of its SMILES, and one step's rate isn't a film's etch rate. The functionals' values are def2-TZVPD single points by PySCF 2.15.1, in SMD water unless another continuum is named, on B3LYP-D4's structures, which a learned potential proposed, and with B3LYP-D4's vibrations. Any CCSD(T) is Psi4 1.11's DLPNO, with MP2's correction to the basis limit and ωB97M-V's solvation. The separate reactants are the cluster alone, and the etchant with its waters, each at 1 mol/L but for water, which is pure. Every method's barrier is along the path whose top is the lowest found by ωB97M-V, though it may start from a minimum beside that path, and every method's highest free energy is on that same path, which needn't be the lowest by the other methods. These calculations missed their check against measurements. ωB97M-V's barriers are 13 kJ/mol (17%) off on average for molecules in water, and order 49 of 53 clearly different pairs rightly, but its differences are about as far off as the measured ones are large. Against films' etch rates it's 27 kJ/mol (30%) off for Si, Ge and their compounds, and 44 (54%) too low for metals' oxides. It orders only 24 of 35 clear pairs of films rightly, and wrongly makes nitride faster than silica in dilute HF, and Ge slower than Si in H₂O₂.", "The continuum alone hydrates a small ion too weakly, so with few waters the separate reactants lie too high, by tens of kJ/mol where there are none, and the levels above them are too low. The barrier can still be much higher, with so little water to carry a proton or hydrate the group that leaves.", "Water's own path also runs in such a bath, so a barrier above water's doesn't mean that this etchant slows the step."], "members": [{"member": "Si(OH)₃–NHSiH₃", "ωB97M-V": 19.3, "PBE0-D3(BJ)": 16.8, "r²SCAN-D4": 10.1, "LC-ωPBE-D3(BJ)": 29.7, "CCSD(T)": 18.8, "ωB97M-V in C-PCM": -10.9}, {"member": "SiF₃–NHSiH₃", "ωB97M-V": 7.8, "PBE0-D3(BJ)": 7.0, "r²SCAN-D4": 1.2, "LC-ωPBE-D3(BJ)": 12.7, "CCSD(T)": 10.9, "ωB97M-V in C-PCM": -10.6}], "agreement": {"margin": 4.0, "all methods": {"on_each_member's_sign": {"agree": 0, "disagree": 2}, "on_each_pair's_order": {"agree": 0, "disagree": 0, "too_close_to_tell": 1}}, "PBE0-D3(BJ) against ωB97M-V": {"on_each_member's_sign": {"agree": 2, "disagree": 0}, "on_each_pair's_order": {"agree": 1, "disagree": 0}, "mean_difference": -1.65, "mean_absolute_difference_as_percent_of_the_mean_size": 12.2, "mean_absolute_difference_in_changes_between_members_as_percent_of_their_mean_size": 14.8}, "r²SCAN-D4 against ωB97M-V": {"on_each_member's_sign": {"agree": 1, "disagree": 0, "too_close_to_tell": 1}, "on_each_pair's_order": {"agree": 1, "disagree": 0}, "mean_difference": -7.9, "mean_absolute_difference_as_percent_of_the_mean_size": 58.3, "mean_absolute_difference_in_changes_between_members_as_percent_of_their_mean_size": 22.6}, "LC-ωPBE-D3(BJ) against ωB97M-V": {"on_each_member's_sign": {"agree": 2, "disagree": 0}, "on_each_pair's_order": {"agree": 1, "disagree": 0}, "mean_difference": 7.65, "mean_absolute_difference_as_percent_of_the_mean_size": 56.5, "mean_absolute_difference_in_changes_between_members_as_percent_of_their_mean_size": 47.8}, "CCSD(T) against ωB97M-V": {"on_each_member's_sign": {"agree": 2, "disagree": 0}, "on_each_pair's_order": {"agree": 1, "disagree": 0}, "mean_difference": 1.3, "mean_absolute_difference_as_percent_of_the_mean_size": 13.3, "mean_absolute_difference_in_changes_between_members_as_percent_of_their_mean_size": 31.3}, "ωB97M-V in C-PCM against ωB97M-V": {"on_each_member's_sign": {"agree": 0, "disagree": 2}, "on_each_pair's_order": {"agree": 0, "disagree": 0, "too_close_to_tell": 1}, "mean_difference": -24.3, "mean_absolute_difference_as_percent_of_the_mean_size": 179.3, "mean_absolute_difference_in_changes_between_members_as_percent_of_their_mean_size": 102.6}}}]}